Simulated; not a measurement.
{"formula": "Ba2Sr7", "space_group": "P-3m1", "property": "Bader charges", "method": {"name": "r²SCAN, with Bader's analysis of the density", "program": "our DFT code", "known_error": "In our tests on over 100 crystals, our DFT code's and VASP's mean charges of an element differed by 0.01 e in the median, and by about 0.3 e at most, in perchlorates, where our DFT code's match a calculation with all the electrons."}, "notes": ["Sites are numbered by element in the order of the structure's list, and are given only where an element's atoms differ by 0.05 e or more.", "A Bader charge is not an oxidation state: in a salt it's usually smaller, and in an alloy it also counts how the atoms share the space.", "Our own script averages the atoms' charges, and gives any maximum of the density on a bond between two like atoms of a non-metal or metalloid to those atoms."], "caution": "Some of these results are doubtful; see the notes after them.", "values": {"mean_charges_e": null}, "structure": {"cell": {"a": 6.918, "c": 12.706}, "sites": [["Ba", "2d", "1/3", "2/3", 0.2208], ["Sr", "1a", 0, 0, 0], ["Sr", "2c", 0, 0, 0.3364], ["Sr", "2d", "1/3", "2/3", 0.5563], ["Sr", "2d", "1/3", "2/3", 0.8882]], "relaxed_in": "r²SCAN", "starting_structure": "a guess, made by putting other elements into another crystal's structure, and relaxing or resizing it with learned potentials"}, "ground_state": {"method": "r²SCAN", "program": "our DFT code", "energy_above_hull_meV_per_atom": 0, "magnetic_order": "none"}, "notes_on_the_results": {"notes": ["A run for this analysis departs from the ground state's: the energy differs by over 25 meV per atom and a moment differs by 0.19 μB. So one of the two isn't converged, or they are in different states. For that reason its figures, which follow, don't count as the crystal's values.", "Bader charges, in e, as each element's mean: Ba +0.42 and Sr −0.12.", "Where an element's atoms differ, their charges by site are: Sr1 +0.31, Sr2 −0.22, Sr3 +0.01 and Sr4 −0.36.", "The atoms' regions have mean volumes, in Å³, of: Ba 52.3 and Sr 60.3.", "The remaining notes are on the crystal's structure and ground state.", "No moments are counted, by the atomic spheres and the net moment, but the run that gives the ground state's energy is spin-polarised, which the real crystal may not be. Its spin density's absolute value adds up to 0.50 μB per atom. Other results here may be for a state without spin.", "A distortion to a lower symmetry strains the crystal by up to 0.4%, which is averaged out in the structure that is given."]}, "run_times": {"this_property": ["Our DFT code, r²SCAN single point with Bader charges (18 atoms, 80 k-points, spin-polarised): 5.0 min on 16 vCPUs (AMD EPYC)."]}}